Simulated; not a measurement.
{"formula": "BaRuOF4", "space_group": "Pbcm", "property": "Bader charges", "method": {"name": "r²SCAN, with Bader's analysis of the density", "program": "our DFT code", "known_error": "In our tests on over 100 crystals, our DFT code's and VASP's mean charges of an element differed by 0.01 e in the median, and by about 0.3 e at most, in perchlorates, where our DFT code's match a calculation with all the electrons."}, "notes": ["Sites are numbered by element in the order of the structure's list, and are given only where an element's atoms differ by 0.05 e or more.", "A Bader charge is not an oxidation state: in a salt it's usually smaller, and in an alloy it also counts how the atoms share the space.", "Our own script averages the atoms' charges, and gives any maximum of the density on a bond between two like atoms of a non-metal or metalloid to those atoms.", "The remaining notes are on the crystal's structure and ground state.", "r²SCAN can choose the wrong magnetic order, or give one to a crystal that really has none."], "caution": "The crystal's structure or ground state is in some doubt; see the notes after the results.", "values": {"mean_charges_e": {"Ba": 1.76, "Ru": 2.02, "O": -0.92, "F": -0.71}, "charges_of_unlike_sites_e": {"F1": -0.71, "F2": -0.67, "F3": -0.74}, "mean_basin_volumes_Å3": {"Ba": 23.1, "Ru": 10.6, "O": 12.1, "F": 13.3}}, "structure": {"cell": {"a": 5.092, "b": 13.908, "c": 5.58}, "sites": [["Ba", "4d", 0.2372, 0.0922, 0.25], ["Ru", "4d", 0.1803, 0.8244, 0.25], ["O", "4c", 0.9584, 0.25, 0], ["F", "4d", 0.1254, 0.413, 0.25], ["F", "4d", 0.4909, 0.2559, 0.25], ["F", "8e", 0.3161, 0.5804, 0.5079]], "relaxed_in": "r²SCAN", "starting_structure": "a guess, made by putting other elements into another crystal's structure, and relaxing or resizing it with learned potentials"}, "ground_state": {"method": "r²SCAN", "program": "our DFT code", "energy_above_hull_meV_per_atom": 7, "magnetic_order": "antiferromagnetic"}, "notes_on_the_results": {"notes": ["The remaining notes are on the crystal's structure and ground state.", "In its magnetic order, a distortion strains the crystal by up to 0.5% and shifts atoms by up to 0.02 Å, which is averaged out in the structure that is given.", "Without a U, the gap in r²SCAN of a compound with moments on an open d shell can be several times too narrow.", "The ground state leaves out spin–orbit coupling, which is strong on Ru, and can change or remove the moments, and with them the order and any gap."]}, "run_times": {"this_property": ["Our DFT code, r²SCAN single point with Bader charges (56 atoms, 60 k-points, spin-polarised): 2.0 min on 16 vCPUs (AMD EPYC)."]}}